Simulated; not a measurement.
{"property": "nucleation of a metal on a surface: a small cluster, flat against heaped", "metal": "Sb", "atoms": 3, "substrate": "bare Ge(100), with buckled dimers (p(2×2))", "series": ["Sb clusters on bare Ge(100), with buckled dimers (p(2×2)), by the number of atoms", "Clusters of 3 atoms on bare Ge(100), with buckled dimers (p(2×2)), by the metal", "Clusters of 3 Sb atoms, by the substrate"], "slab": "The slab was cut from the bulk crystal, with 7 atomic layers and an H-capped back. The lowest 2 layers and their H are held. Its cell has 72 atoms. The p(2×2) buckling stands in for the real face's closely related c(4×2).", "method": "Plane-wave PAW DFT, with a dipole correction, a 2×2 k-mesh shifted off Γ and 0.03 eV of Gaussian smearing, from which the energies are extrapolated to none. r²SCAN+rVV10 (cutoff 510 eV) chose the structures. PBEsol (510 eV) and rev-vdW-DF2 (510 eV) relaxed those again wherever they give a value, with no wider search. All are on r²SCAN+rVV10's lattice. In the DFT code each final energy had a search for lower electronic states with collinear spins, which doesn't try every magnetic order. There is no spin–orbit, zero-point or thermal term, and no vibrations were calculated. The free atom is in each method's lowest state, which needn't be the real atom's.", "search": "The learned potentials PET-MAD-S v1.6.0 and PET-OMat-S v1.0.0 (with D3) and a third one relaxed 390 random, grown and altered starts, and any that split or came within 4.3 Å of its periodic image was dropped. r²SCAN+rVV10 at 450 eV on a 1×1 k-mesh shifted off Γ began to relax 13 of their low structures, and went on with 5, of which 2 had the full settings. A potential also chose some of the relaxations' steps, but every structure here ends on DFT's own forces (at most 0.06 eV/Å, or 0.08 in the other relaxed methods).", "definitions": "A cluster is heaped if an atom sits on top of others, or stands over 1.2 Å above one and clearly further from the slab, so an upright one counts. Any other is called flat, and can be tilted, puckered or even three-dimensional. Either may be a saddle. One under which a bond of the slab has parted counts apart, as reacted. Reactions, alloying and defects weren't searched for. But for their difference, the energies are of the lower of flat and heaped, and a positive binding is a gain.", "known_errors": "This method missed our own marks against measurements. In r²SCAN+rVV10, dimers' binding on metals had a median error of 47% (0.09 eV; always guessing the measured median gives 34%), too strong in 6 of 14, with the right sign in 10 of 11 changes over 0.1 eV. Lone atoms' binding, nearly all on metals, had a median error of 26% (0.53 eV; always guessing the measured median gives 15%), too strong in 21 of 26, with the right sign in 48 of 62 changes over 0.1 eV. Whether the flat cluster of six is the lower gave the observed wetting in 50 of 59 pairs, and wrongly said 'wets' in 9 and 'does not wet' in 0, while guessing that metals alone are wetted gets 50. No nitride, silica or passivated face was among these. A search of twice the effort from another seed, on 25 random pairs of this sort, ended over 0.1 eV lower for 8 of 129 structures and as much higher for 1 (by at most 1.2 eV, or 11% of that one's binding against free atoms). It found 6 forms that the first hadn't, and missed 3. With a denser mesh (and a metal one layer thicker) or a wider sheet, the binding per atom of 12 clusters of four against free atoms moved by at most 0.09 eV (2%). Heaped less flat moved by at most 0.11 eV (10% of its mean size), but for one case whose new search missed the lowest heap, by 2.0 eV.", "doubts": ["Some of these results are doubtful; see the notes after them."], "energies_eV": {"heaped less flat, for the whole cluster (positive if flat is lower)": {"r²SCAN+rVV10": 0.55, "PBEsol": 0.57, "rev-vdW-DF2": 0.46}, "binding per atom, against lone adatoms": {"r²SCAN+rVV10": 0.4, "PBEsol": 0.39, "rev-vdW-DF2": 0.23}, "binding of the last atom, against a lone adatom": {"r²SCAN+rVV10": -0.04, "PBEsol": -0.05, "rev-vdW-DF2": -0.05}, "binding per atom, against free atoms": {"r²SCAN+rVV10": 3.04, "PBEsol": 3.24, "rev-vdW-DF2": 3.03}}, "agreement_on_the_sign": {"heaped less flat, for the whole cluster (positive if flat is lower)": "all 3 methods agree", "binding per atom, against lone adatoms": "all 3 methods agree"}, "structures_in_r²SCAN+rVV10": {"surface_cell_ang": [[11.31, 0.0], [0.0, 11.31]], "flat": {"shape": "planar", "raised_atoms": 0, "distances_between_neighbours_ang": [2.83, 2.87, 2.9], "each_atom's_nearest_in_the_slab_ang": ["Ge 2.66", "Ge 2.72", "Ge 2.71"], "heights_over_the_clean_slab's_highest_atom_but_H_ang": [2.11, 2.2, 2.15], "largest_move_of_a_slab_atom_but_H_ang": 0.5, "bader_charge_e": 0.11, "atoms'_Hirshfeld_moments_muB": [0.0, 0.0, 0.0], "moment_of_the_cell_muB": 1.0, "highest_filled_and_lowest_empty_level_on_the_mesh_from_the_vacuum_eV": [-4.95, -4.22], "binding_within_the_cluster_lifted_off_and_frozen_eV": 5.01, "binding_of_that_frozen_cluster_to_the_slab_eV": 4.12, "distance_to_its_periodic_image_ang": 8.4, "atoms_from_its_middle_ang": ["Sb -0.06 1.63 -0.04", "Sb 1.48 -0.79 0.05", "Sb -1.42 -0.85 0.00"], "nearest_slab_atoms_ang": ["Ge 0.47 1.46 -2.65", "Ge -2.18 -1.33 -2.55", "Ge 2.18 -0.34 -2.54"]}, "heaped": {"shape": "planar", "raised_atoms": 1, "distances_between_neighbours_ang": [2.81, 2.81], "each_atom's_nearest_in_the_slab_ang": ["Ge 2.72, Ge 2.73", "Ge 2.72, Ge 2.73", "Ge 4.18"], "heights_over_the_clean_slab's_highest_atom_but_H_ang": [1.46, 1.46, 3.23], "largest_move_of_a_slab_atom_but_H_ang": 0.54, "bader_charge_e": 0.16, "atoms'_Hirshfeld_moments_muB": [0.0, 0.0, 0.8], "moment_of_the_cell_muB": 1.0, "highest_filled_and_lowest_empty_level_on_the_mesh_from_the_vacuum_eV": [-4.86, -4.24], "binding_within_the_cluster_lifted_off_and_frozen_eV": 3.95, "binding_of_that_frozen_cluster_to_the_slab_eV": 4.63, "distance_to_its_periodic_image_ang": 8.8, "atoms_from_its_middle_ang": ["Sb -1.52 1.57 -0.59", "Sb 1.54 -1.54 -0.59", "Sb -0.02 -0.03 1.18"], "nearest_slab_atoms_ang": ["Ge 2.10 0.37 -2.45", "Ge -2.08 -0.35 -2.45", "Ge 0.37 2.21 -2.45", "Ge -0.35 -2.19 -2.45"]}}, "lone_adatom": {"binding_against_the_free_atom_eV": {"r²SCAN+rVV10": 2.64, "PBEsol": 2.85, "rev-vdW-DF2": 2.79}, "in_r²SCAN+rVV10": {"each_atom's_nearest_in_the_slab_ang": ["Ge 2.64, Ge 2.69, Ge 2.70"], "heights_over_the_clean_slab's_highest_atom_but_H_ang": [0.71], "largest_move_of_a_slab_atom_but_H_ang": 0.59, "bader_charge_e": 0.09, "atoms'_Hirshfeld_moments_muB": [0.0], "moment_of_the_cell_muB": 1.0, "highest_filled_and_lowest_empty_level_on_the_mesh_from_the_vacuum_eV": [-4.85, -4.42]}}, "free_atom's_unpaired_electrons": {"r²SCAN+rVV10": 3.0, "PBEsol": 3.0, "rev-vdW-DF2": 3.0, "HSE06+D3(BJ)": 3.0}, "clean_slab_in_r²SCAN+rVV10": {"band_edges_from_the_vacuum_on_a_2x2_mesh_through_Gamma_eV": [-4.95, -4.65]}, "other_runs": "Those of the lone adatom, the clean slab and the other references are in this pair's record of two atoms, and each smaller cluster's in its own.", "notes_on_the_results": {"doubts": ["Under the lone adatom, a slab atom over 4.5 Å away moved by 0.5 Å, so its energy may include a change of the surface itself.", "The lone adatom is only metastable. A separate search found one that stretches or opens a bond of the surface, and is more strongly bound by 0.26 eV in r²SCAN+rVV10 (9% of its binding)."]}, "run_times": ["relaxations with a learned potential, and not DFT, 4 runs (75 atoms): 1 to 10 s each on one shared H100.", "search for a cluster's structures on the learned potential PET-MAD-S v1.6.0 (75 atoms): 291 s on 8 vCPUs (Intel Xeon).", "search for a cluster's structures on the learned potential PET-OMat-S v1.0.0 (75 atoms): 313 s on 8 vCPUs (Intel Xeon).", "r²SCAN+rVV10 points of a first look at a cluster, in the DFT code, 6 runs (75 atoms): 101 to 157 s each on 8 vCPUs (AMD EPYC, AMD EPYC 9755, Intel Xeon).", "r²SCAN+rVV10 points of a first look at a cluster (first steps chosen on PET-OMat-S v1.0.0, corrected to them), in the DFT code, 6 runs (75 atoms): 118 to 372 s each on 8 vCPUs (AMD EPYC, Intel Xeon).", "r²SCAN+rVV10 points of a first look at a cluster (first steps chosen on PET-MAD-S v1.6.0, corrected to them), in the DFT code (75 atoms): 142 s on 8 vCPUs (AMD EPYC 9755).", "r²SCAN+rVV10 points that relax a cluster (first steps chosen on PET-OMat-S v1.0.0, corrected to them), in the DFT code, 2 runs (75 atoms): 151 to 294 s each on 8 vCPUs (Intel Xeon).", "r²SCAN+rVV10 points that relax a cluster, with the search for lower states, in the DFT code (75 atoms): 247 s on 16 vCPUs (AMD EPYC).", "r²SCAN+rVV10 points that relax a cluster, with the search for lower states (first steps chosen on PET-OMat-S v1.0.0, corrected to them), in the DFT code (75 atoms): 762 s on 16 vCPUs (Intel Xeon).", "PBEsol points that relax a cluster, with the search for lower states, in the DFT code (75 atoms): 418 s on 16 vCPUs (Intel Xeon).", "rev-vdW-DF2 points that relax a cluster, with the search for lower states, in the DFT code (75 atoms): 266 s on 16 vCPUs (Intel Xeon).", "r²SCAN+rVV10 single points of a cluster lifted off its slab, with the search for lower states, in the DFT code, 2 runs (3 atoms): 124 to 189 s each on 8 vCPUs (Intel Xeon).", "PBEsol points that relax a cluster, with the search for lower states (first steps chosen on PET-OMat-S v1.0.0, corrected to them), in the DFT code (75 atoms): 285 s on 16 vCPUs (AMD EPYC).", "rev-vdW-DF2 points that relax a cluster, with the search for lower states (first steps chosen on PET-OMat-S v1.0.0, corrected to them), in the DFT code (75 atoms): 234 s on 16 vCPUs (AMD EPYC)."]}